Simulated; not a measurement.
{"formula": "Y11Pt4Ga9", "space_group": "Cmmm", "property": "plasma frequency and Fermi velocity", "method": {"name": "r²SCAN", "program": "The DFT code and BoltzTraP2 26.3.1", "known_error": "In our tests on 28 metals, its plasma frequencies missed the measured ones by 13% in the median and were mostly too high, most of all in the magnets Fe and FeSn, at 1.7 and 2.6 times the measured."}, "notes": ["BoltzTraP2 interpolated the bands from 1274 irreducible k-points. The sums over the Fermi surface are at 300 K, without spin–orbit coupling. The plasma frequency is Drude's, unscreened. All electrons are taken to have one mean free path λ, which isn't calculated. Correlations that make electrons heavier are left out."], "structure": {"cell": {"a": 13.936, "b": 20.983, "c": 3.631}, "sites": [["Y", "2a", 0, 0, 0], ["Y", "4g", 0.3022, 0, 0], ["Y", "4i", 0, 0.1663, 0], ["Y", "4i", 0, 0.3714, 0], ["Y", "8p", 0.2376, 0.1727, 0], ["Pt", "8q", 0.1564, 0.3977, 0.5], ["Ga", "2c", 0.5, 0, 0.5], ["Ga", "8q", 0.1019, 0.2656, 0.5], ["Ga", "8q", 0.1429, 0.071, 0.5]], "relaxed_in": "r²SCAN", "starting_structure": "a guess, made by putting other elements into a known structure and scaling its cell"}, "values": {"plasma_frequency_eV": 2.99, "rms_fermi_velocity_1e5_m_per_s": 3.78, "resistivity_times_mean_free_path_1e-16_ohm_m2": 24.1, "lowest_plasma_frequency_eV": 2.12, "highest_plasma_frequency_eV": 4.22, "resistivity_times_mean_free_path_along_best_axis_1e-16_ohm_m2": 12.8, "resistivity_times_mean_free_path_along_worst_axis_1e-16_ohm_m2": 43.1}, "ground_state": {"method": "r²SCAN", "program": "dft", "energy_above_hull_meV_per_atom": 80, "magnetic_order": "none"}, "notes_on_the_results": {"notes": ["The plasma frequency is 4.22 eV along c, 2.13 along b and 2.12 along a, with a root mean square of 2.99. On their own k-mesh, these sums have 0.53 states per eV and atom at the Fermi level.", "The resistivity times λ is 12.8 × 10⁻¹⁶ Ω m² along c, 42.8 along a and 43.1 along b, with a harmonic mean of 24.1."]}, "run_times": {"this_property": ["r²SCAN single point with band energies, 10 runs (24 atoms, 108 k-points): from 37 s (bands at 36 k-points) to 5.5 min (bands at 320 k-points) on 16 vCPUs, summing to 23 min.", "BoltzTraP2, band interpolation and Boltzmann transport, 5 runs (24 atoms, 15 bands): from 4 s (36 irreducible k-points) to 16 s (1,274 irreducible k-points) on 4 vCPUs (AMD EPYC), summing to 33 s.", "Together these used 6.2 vCPU-hours."]}}